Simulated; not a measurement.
{"property": "segregation of a dopant, solute or vacancy to a planar fault", "host": "GaAs", "host_structure": "zinc-blende", "fault": "antiphase boundary on (1 1 0)", "guest": "Sn on a site of Ga, at a charge of +1", "series": ["Guests on sites of Ga at the antiphase boundary on (1 1 0) in zinc-blende GaAs"], "definition": "A segregation energy is that of the cell with the guest at a site, less that with it at the reference, 9.1 Å from the fault's middle. A negative one means that the fault binds the guest. The two elements change places across the boundary, so that as built like atoms bond, as many of each. As the clean fault relaxed, its two sides moved 0.3 Å sideways from the ideal structure's. The cell has a uniform background of opposite charge, and no free carriers. The record is for this charge alone, which needn't be the stable one.", "method": "r²SCAN in VASP 6.6.1, with plane waves and PAW, in a fixed periodic cell of 216 sites, in which the faults lie 18 Å apart and the guest 11.3 Å from its images. The learned potential PET-MAD, which knows no charge, relaxed 20 starts, with the guest or its neighbours pushed off each site. r²SCAN relaxed every atom, from each ideal site, shaken and without symmetry. It took the PAW files As, Ga and Sn_d, and our own optimiser moved the atoms. Any Bader charges are critic2's, on VASP's grid, and any moments are within the PAW spheres. The plane waves had a cutoff of 350 eV, with Gaussian smearing of 0.01 eV, and energies are taken to zero width. The k-mesh was 2×2×1, shifted off Γ. Each final structure was run with and without spin, unless it had closed shells and a gap of over 0.4 eV, and the lower state kept. HSE06 and PBEsol repeated the main sites as single points on r²SCAN's structures, at 350 and 350 eV. The structures were scaled by 1.002 for PBEsol, which brings the pure host to that functional's own volume. HSE06 began from r²SCAN's spin, at the one k-point (¼, ¼, ¼) and with a coarser grid for the orbitals, and its energies add r²SCAN's change from those to its own mesh and grid. There is no spin–orbit coupling, and no vibration or temperature. Neighbours are listed out to 3.00 Å, or to 1.22 times the nearest one's distance if that is more. The clean fault's and the perfect crystal's values are from smaller cells, with their own meshes and cutoffs. VASP's warning BRMIX is harmless where it comes from starting a charged cell with neutral atoms' densities.", "known_errors": "No segregation energy has been checked against a measurement. Wider or longer cells moved ten guests' energies by 0.003 eV (3%) on average, and at most by 0.019. A search with about three times the starts, and harder shakes, changed one of 32 cases drawn at random by over 0.01 eV: an interstitial H, by 0.08. None of those guests had a lone pair. Any checks and tests that are quoted were made in another program, our DFT code, on like cells. On 33 cases in semiconductors, the two programs' segregation energies differed on average by 0.005 eV (2%) in r²SCAN and 0.004 (2%) in HSE06, and at most by 0.04 of 1.5 eV.", "segregation_energy_on_the_site_nearest_the_fault's_middle_eV": {"r2SCAN": -0.271, "HSE06": -0.274, "PBEsol": -0.238}, "agreement": "The methods agree on the sign. They span 0.036, or 14% of their mean size.", "sites": [{"height_ang": -0.95, "segregation_energy_eV": {"r2SCAN": -0.271, "HSE06": -0.274, "PBEsol": -0.238}, "r2SCAN": {"without_the_guest": {"neighbours_ang": "1 Ga at 2.415, 1 As at 2.460, 2 As at 2.480"}, "neighbours_ang": "1 As at 2.600, 1 Ga at 2.613, 2 As at 2.625", "move_off_the_site_ang": 0.03, "bader_charge_e": 0.6, "gap_on_a_mesh_that_misses_the_band_edges_eV": 1.12}}, {"height_ang": -3.02, "segregation_energy_eV": {"r2SCAN": -0.005, "HSE06": -0.001, "PBEsol": -0.001}, "r2SCAN": {"without_the_guest": {"neighbours_ang": "2 As at 2.452, 1 As at 2.465, 1 As at 2.487"}, "neighbours_ang": "2 As at 2.599, 1 As at 2.607, 1 As at 2.631", "move_off_the_site_ang": 0.01, "bader_charge_e": 0.8, "gap_on_a_mesh_that_misses_the_band_edges_eV": 1.06}}, {"height_ang": -5.05, "segregation_energy_eV": {"r2SCAN": -0.001}, "r2SCAN": {"without_the_guest": {"neighbours_ang": "1 As at 2.446, 1 As at 2.451, 2 As at 2.456"}, "neighbours_ang": "2 As at 2.595, 2 As at 2.600", "move_off_the_site_ang": 0.01, "bader_charge_e": 0.8, "gap_on_a_mesh_that_misses_the_band_edges_eV": 1.18}}, {"height_ang": -7.03, "segregation_energy_eV": {"r2SCAN": -0.009}, "r2SCAN": {"without_the_guest": {"neighbours_ang": "2 As at 2.455, 2 As at 2.462"}, "neighbours_ang": "2 As at 2.599, 2 As at 2.606", "move_off_the_site_ang": 0.01, "bader_charge_e": 0.8, "gap_on_a_mesh_that_misses_the_band_edges_eV": 1.19}}, {"height_ang": 9.05, "role": "the reference", "stands_at_eV": 0.0, "r2SCAN": {"without_the_guest": {"neighbours_ang": "4 As at 2.454"}, "neighbours_ang": "4 As at 2.598", "move_off_the_site_ang": 0.01, "bader_charge_e": 0.8, "gap_on_a_mesh_that_misses_the_band_edges_eV": 1.27}}], "clean_fault_r2SCAN": {"energy_mJ_per_m2": 497, "expansion_along_the_normal_ang": 0.044, "volume_for_each_site_ang3": 22.86}, "perfect_crystal_r2SCAN": {"space_group": "F-43m (216)", "unstrained_cell_to_which_the_indices_refer": {"a_ang": 5.672, "b_ang": 5.672, "c_ang": 5.672, "alpha": 90.0, "beta": 90.0, "gamma": 90.0}, "bulk_modulus_at_fixed_shape_and_sites_GPa": 74, "unstrained_gap_on_its_own_denser_mesh_eV": 0.98}, "structures_r2SCAN": {"about": "The atoms are those nearest the guest, in Å from it, with z along the fault's normal.", "cell_ang": [[0.0, 11.344, 0.0], [-12.032, 0.0, 0.0], [0.0, 0.0, 36.183]], "at_a_height_of_-0.95_ang": ["Sn 0.000 0.000 0.000", "As 0.000 -1.338 -2.229", "Ga 0.000 -1.613 2.056", "As -2.109 1.559 -0.125", "As 2.109 1.559 -0.125", "As 2.013 2.755 2.013", "As -2.013 2.755 2.013", "Ga 2.045 -2.708 -2.108", "Ga -2.045 -2.708 -2.108", "As 0.000 -0.182 4.022", "Ga 4.047 -0.003 -0.013", "Ga -4.047 -0.003 -0.013", "As 2.042 -2.971 1.997", "As -2.042 -2.971 1.997", "Ga 0.000 0.169 -4.175", "Ga 2.011 3.037 -2.144", "Ga -2.011 3.037 -2.144"], "at_the_reference": ["Sn 0.000 0.000 0.000", "As 0.001 1.494 -2.124", "As -0.001 1.492 2.126", "As -2.117 -1.508 0.000", "As 2.117 -1.509 0.000", "Ga 4.050 0.027 0.000", "Ga -4.051 0.027 0.000", "Ga 0.002 -0.031 -4.066", "Ga -0.003 -0.034 4.067", "Ga 2.047 2.870 2.030", "Ga -2.047 2.872 -2.030", "Ga -2.049 2.870 2.030", "Ga 2.049 2.872 -2.030", "Ga -2.014 -2.875 -2.064", "Ga 2.013 -2.876 2.065", "Ga 2.016 -2.876 -2.065", "Ga -2.016 -2.876 2.065"]}, "run_times": ["r²SCAN relaxation of the perfect crystal, in VASP (2 atoms): 119 s on 16 vCPUs (AMD EPYC).", "a search of a boundary's structures on the learned potential PET-MAD (36 atoms): 44 s on 16 vCPUs (AMD EPYC).", "r²SCAN relaxation of a fault, with single points of it and of the perfect crystal, in VASP (36 atoms): 2,932 s on 32 vCPUs (AMD EPYC).", "a search of a guest's sites and forms on the learned potential PET-MAD (216 atoms): 139 s on 16 vCPUs (AMD EPYC).", "r²SCAN runs of the wide cell without a guest, in VASP, 2 runs (216 atoms): 510 to 3,442 s each on 32 vCPUs (AMD EPYC, Intel Xeon).", "r²SCAN relaxation and single point of a guest at one site, in VASP, 5 runs (216 atoms): 1,847 to 2,742 s each on 32 vCPUs (AMD EPYC, Intel Xeon).", "HSE06 single points on r²SCAN's structures, in VASP, 3 runs (216 atoms): 2,394 to 3,479 s each on 32 vCPUs (AMD EPYC).", "PBEsol search for the perfect crystal's volume, in VASP (2 atoms): 22 s on 16 vCPUs (Intel Xeon).", "PBEsol single points on r²SCAN's structures, in VASP, 3 runs (216 atoms): 226 to 299 s each on 32 vCPUs (AMD EPYC)."]}